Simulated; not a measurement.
{"step": "CCHCHCHC* → CCHCHCC* + H*", "face": "IrAl(110)", "method": "r²SCAN+rVV10 single points in two plane-wave PAW programs, our DFT code and VASP 6.6.1 (at 600 eV, mostly on its GW or hard potentials, with real-space projectors and from a rough start in RPBE), on a saddle and the minima on its two sides, as rev-vdW-DF2 made them from a learned potential's path. They share the slab of 64 atoms, the k-mesh and the smearing. Both values are without spin, so that they can be compared. rev-vdW-DF2 found no moment at the saddle, though r²SCAN may have a lower, magnetic state. The minima needn't be the lowest states of the reactants and products, and a star marks what is adsorbed. This tests the programs, and says nothing of the functional's own error.", "bonded": {"before": "C to 1 Al and 2 Ir (×2); C to 1 Ir", "top": "C to 1 Al and 2 Ir (×2); C to 1 Ir; H to 1 Ir", "after": "C to 1 Al and 1 Ir (×2); H to 1 Ir; C to 1 Al and 2 Ir"}, "top_above_the_minimum_before_it_eV": {"our DFT code": 0.856, "VASP": 0.856, "difference": "0.000 eV, 0.0% of their mean size"}, "top_above_the_minimum_after_it_eV": {"our DFT code": 0.677, "VASP": 0.674, "difference": "0.003 eV, 0.4% of their mean size"}, "run_times": ["r²SCAN+rVV10 single point on a slab in our DFT code, with a search for lower electronic states, 3 runs (72 atoms): 89 to 308 s each on 16 vCPUs (AMD EPYC, Intel Xeon)."]}